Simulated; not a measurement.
{"property": "nucleation of a metal on a surface: a small cluster, flat against heaped", "metal": "Bi", "atoms": 4, "substrate": "bare β-Mo₂N(001)", "series": ["Bi clusters on bare β-Mo₂N(001), by the number of atoms", "Clusters of 4 atoms on bare β-Mo₂N(001), by the metal", "Clusters of 4 Bi atoms, by the substrate"], "slab": "The slab was cut from the bulk crystal, with 4 atomic layers. The lowest 2 are held at the bulk's places. Its cell has 96 atoms. In r²SCAN+rVV10 this slab is slightly lower with weak magnetic moments, which may be an artefact of the functional.", "method": "Plane-wave PAW DFT, with a dipole correction, a 3×3 k-mesh and 0.15 eV of Gaussian smearing, from which the energies are extrapolated to none. PBEsol (cutoff 510 eV) chose the structures. r²SCAN+rVV10 (510 eV) and RPBE (510 eV) relaxed those again wherever they give a value, with no wider search. All are on r²SCAN+rVV10's lattice. In the DFT code each final energy had a search for lower electronic states with collinear spins, which doesn't try every magnetic order. There is no spin–orbit, zero-point or thermal term, and no vibrations were calculated. The free atom is in each method's lowest state, which needn't be the real atom's.", "search": "The learned potentials PET-MAD-S v1.6.0 and PET-OMat-S v1.0.0 (with D3) and a third one relaxed 506 random, grown and altered starts, and any that split or came within 4.3 Å of its periodic image was dropped. PBEsol at 450 eV on a 2×2 k-mesh shifted off Γ began to relax 15 of their low structures, and went on with 7, of which 2 had the full settings. A potential also chose some of the relaxations' steps, but every structure here ends on DFT's own forces (at most 0.06 eV/Å, or 0.08 in the other relaxed methods).", "definitions": "A cluster is heaped if an atom sits on top of others, or stands over 1.2 Å above one and clearly further from the slab, so an upright one counts. Any other is called flat, and can be tilted, puckered or even three-dimensional. Either may be a saddle. One under which a bond of the slab has parted counts apart, as reacted. Reactions, alloying and defects weren't searched for. But for their difference, the energies are of the lower of flat and heaped, and a positive binding is a gain.", "known_errors": "This method missed our own marks against measurements. In r²SCAN+rVV10, dimers' binding on metals had a median error of 47% (0.09 eV; always guessing the measured median gives 34%), too strong in 6 of 14, with the right sign in 10 of 11 changes over 0.1 eV. Lone atoms' binding, nearly all on metals, had a median error of 26% (0.53 eV; always guessing the measured median gives 15%), too strong in 21 of 26, with the right sign in 48 of 62 changes over 0.1 eV. Whether the flat cluster of six is the lower gave the observed wetting in 50 of 59 pairs, and wrongly said 'wets' in 9 and 'does not wet' in 0, while guessing that metals alone are wetted gets 50. No nitride, silica or passivated face was among these. A search of twice the effort from another seed, on 25 random pairs of this sort, ended over 0.1 eV lower for 8 of 129 structures and as much higher for 1 (by at most 1.2 eV, or 11% of that one's binding against free atoms). It found 6 forms that the first hadn't, and missed 3. With a denser mesh (and a metal one layer thicker) or a wider sheet, the binding per atom of 12 clusters of four against free atoms moved by at most 0.09 eV (2%). Heaped less flat moved by at most 0.11 eV (10% of its mean size), but for one case whose new search missed the lowest heap, by 2.0 eV.", "doubts": ["Some of these results are doubtful; see the notes after them."], "energies_eV": {"heaped less flat, for the whole cluster (positive if flat is lower)": {"PBEsol": 3.23, "r²SCAN+rVV10": 3.29}, "binding per atom, against lone adatoms": {"PBEsol": -0.4, "r²SCAN+rVV10": -0.44}, "binding of the last atom, against a lone adatom": {"PBEsol": -0.24, "r²SCAN+rVV10": -0.32}, "binding per atom, against free atoms": {"PBEsol": 4.08, "r²SCAN+rVV10": 3.75}, "binding against two clusters, of 2 and 2 atoms": {"PBEsol": 1.12, "r²SCAN+rVV10": 1.04}}, "agreement_on_the_sign": {"heaped less flat, for the whole cluster (positive if flat is lower)": "all 2 methods agree", "binding per atom, against lone adatoms": "all 2 methods agree"}, "changes_of_form": ["In RPBE the flat cluster fell apart.", "Of the heaped structures that PBEsol followed, 4 fell apart. So the one that is given may be barely stable, or a saddle."], "structures_in_PBEsol": {"surface_cell_ang": [[12.01, 0.0], [0.0, 12.01]], "flat": {"shape": "planar", "raised_atoms": 0, "distances_between_neighbours_ang": [3.15, 3.21, 3.45], "each_atom's_nearest_in_the_slab_ang": ["N 2.61", "Mo 2.89, Mo 2.97, Mo 2.97, Mo 3.04", "Mo 2.93, Mo 2.96, Mo 2.96, Mo 3.05", "Mo 2.89, Mo 2.92, Mo 3.00, Mo 3.10"], "heights_over_the_clean_slab's_highest_atom_but_H_ang": [2.18, 1.82, 1.83, 1.83], "largest_move_of_a_slab_atom_but_H_ang": 0.37, "bader_charge_e": -0.38, "atoms'_Hirshfeld_moments_muB": [0.0, 0.0, 0.0, 0.0], "moment_of_the_cell_muB": 0.0, "work_function_eV": 4.07, "binding_within_the_cluster_lifted_off_and_frozen_eV": 4.22, "binding_of_that_frozen_cluster_to_the_slab_eV": 12.08, "distance_to_its_periodic_image_ang": 5.8, "atoms_from_its_middle_ang": ["Bi 1.12 0.03 0.26", "Bi 0.58 -3.11 -0.10", "Bi -2.31 -0.03 -0.08", "Bi 0.62 3.12 -0.08"], "nearest_slab_atoms_ang": ["N 0.56 -0.04 -2.28", "Mo 2.07 -4.44 -2.18", "Mo -0.89 4.40 -2.19", "Mo 2.05 4.44 -2.25", "Mo -1.05 -1.70 -2.14", "Mo -3.86 1.39 -2.16", "Mo -0.90 1.46 -2.22", "Mo -0.86 -4.53 -2.27", "Mo 2.16 1.59 -2.14", "Mo 2.03 -1.52 -2.25", "Mo -3.89 -1.48 -2.25"]}, "heaped": {"shape": "planar", "raised_atoms": 2, "distances_between_neighbours_ang": [2.75, 3.03, 3.03], "each_atom's_nearest_in_the_slab_ang": ["Mo 2.89, Mo 2.89, Mo 2.89, Mo 2.96", "Mo 2.89, Mo 2.89, Mo 2.89, Mo 2.96", "Mo 5.16", "Mo 5.16"], "heights_over_the_clean_slab's_highest_atom_but_H_ang": [1.73, 1.73, 4.68, 4.68], "largest_move_of_a_slab_atom_but_H_ang": 0.17, "bader_charge_e": -0.47, "atoms'_Hirshfeld_moments_muB": [0.0, 0.0, 0.0, 0.0], "moment_of_the_cell_muB": 0.0, "work_function_eV": 4.06, "binding_within_the_cluster_lifted_off_and_frozen_eV": 6.22, "binding_of_that_frozen_cluster_to_the_slab_eV": 6.85, "distance_to_its_periodic_image_ang": 9.5, "atoms_from_its_middle_ang": ["Bi -1.45 -1.48 -1.48", "Bi 1.48 1.45 -1.48", "Bi 0.96 0.99 1.48", "Bi -0.99 -0.96 1.48"], "nearest_slab_atoms_ang": ["Mo 0.01 -0.01 -3.50", "Mo 0.07 3.01 -3.46", "Mo -3.01 -0.07 -3.46", "Mo 3.04 0.04 -3.47", "Mo -0.04 -3.04 -3.47", "Mo -2.96 -2.99 -3.52", "Mo 2.99 2.96 -3.52"]}}, "lone_adatom": {"binding_against_the_free_atom_eV": {"PBEsol": 4.47, "r²SCAN+rVV10": 4.18, "RPBE": 3.39}, "in_PBEsol": {"each_atom's_nearest_in_the_slab_ang": ["Mo 2.89, Mo 2.89, Mo 2.93, Mo 2.93"], "heights_over_the_clean_slab's_highest_atom_but_H_ang": [1.75], "largest_move_of_a_slab_atom_but_H_ang": 0.07, "bader_charge_e": -0.26, "atoms'_Hirshfeld_moments_muB": [0.0], "moment_of_the_cell_muB": 0.0, "work_function_eV": 4.11}}, "free_atom's_unpaired_electrons": {"PBEsol": 3.0, "r²SCAN+rVV10": 3.0, "RPBE": 3.0}, "clean_slab_in_PBEsol": {"work_function_eV": 3.91}, "other_runs": "Those of the lone adatom, the clean slab and the other references are in this pair's record of two atoms, and each smaller cluster's in its own.", "notes_on_the_results": {"doubts": ["The clean slab is magnetic in r²SCAN+rVV10, which may be an artefact, and the energies there include whatever of that magnetism the metal quenches."]}, "run_times": ["relaxations with a learned potential, and not DFT, 5 runs (100 atoms): 1 to 28 s each on one shared H100.", "search for a cluster's structures on the learned potential PET-MAD-S v1.6.0 (100 atoms): 1,230 s on 8 vCPUs (AMD EPYC).", "search for a cluster's structures on the learned potential PET-OMat-S v1.0.0 (100 atoms): 572 s on 8 vCPUs (AMD EPYC).", "PBEsol points of a first look at a cluster, in the DFT code, 5 runs (100 atoms): 77 to 299 s each on 8 vCPUs (AMD EPYC, Intel Xeon).", "PBEsol points of a first look at a cluster (first steps chosen on PET-OMat-S v1.0.0, corrected to them), in the DFT code, 4 runs (100 atoms): 103 to 524 s each on 8 vCPUs (AMD EPYC, Intel Xeon).", "PBEsol points of a first look at a cluster (first steps chosen on PET-MAD-S v1.6.0, corrected to them), in the DFT code, 6 runs (100 atoms): 85 to 553 s each on 8 vCPUs (AMD EPYC, Intel Xeon).", "PBEsol points that relax a cluster, in the DFT code (100 atoms): 555 s on 8 vCPUs (Intel Xeon).", "PBEsol points that relax a cluster (first steps chosen on PET-OMat-S v1.0.0, corrected to them), in the DFT code, 2 runs (100 atoms): 175 to 402 s each on 8 vCPUs (Intel Xeon).", "PBEsol points that relax a cluster (first steps chosen on PET-MAD-S v1.6.0, corrected to them), in the DFT code, 4 runs (100 atoms): 358 to 1,322 s each on 8 vCPUs (AMD EPYC, Intel Xeon).", "PBEsol points that relax a cluster, with the search for lower states, in the DFT code (100 atoms): 1,127 s on 32 vCPUs (Intel Xeon).", "PBEsol points that relax a cluster, with the search for lower states (first steps chosen on PET-MAD-S v1.6.0, corrected to them), in the DFT code (100 atoms): 1,177 s on 32 vCPUs (Intel Xeon).", "r²SCAN+rVV10 points that relax a cluster, with the search for lower states, in the DFT code (100 atoms): 1,206 s on 32 vCPUs (AMD EPYC).", "RPBE points that relax a cluster, with the search for lower states, in the DFT code (100 atoms): 985 s on 32 vCPUs (AMD EPYC).", "PBEsol single points of a cluster lifted off its slab, with the search for lower states, in the DFT code, 2 runs (4 atoms): 32 to 44 s each on 8 vCPUs (AMD EPYC 9755).", "r²SCAN+rVV10 points that relax a cluster, with the search for lower states (first steps chosen on PET-MAD-S v1.6.0, corrected to them), in the DFT code (100 atoms): 1,474 s on 32 vCPUs (AMD EPYC).", "RPBE points that relax a cluster, with the search for lower states (first steps chosen on PET-MAD-S v1.6.0, corrected to them), in the DFT code (100 atoms): 376 s on 32 vCPUs (AMD EPYC)."]}